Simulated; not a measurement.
{"series": "Adsorption of SF6 on hydroxylated (0001) faces of semiconductors", "what_changes": "the compound", "about": "These values are gathered from the members' own records, and the series may have further members that aren't given here. A pair of members is compared in the methods that have both. The methods disagree on it if two put it in opposite orders, each by more than any stated margin, and it's otherwise too close to tell if one is within that margin. Signs are counted likewise. A percentage is null where the mean size is within the margin. Agreement between methods doesn't show that they're right.", "quantities": [{"quantity": "adsorption energy, in eV", "methods_and_checks": ["Plane-wave PAW DFT, with one adsorbate in a periodic slab's cell. A learned potential proposed the poses, r²SCAN+rVV10 relaxed the best, and the other functionals took its lowest structure, which they relaxed again on metals and left as it was elsewhere, so another form may be lower in them. Each value is for the lowest structure found in which the adsorbate stays whole, counted from the clean slab and the free adsorbate, and is negative for binding. A member that reacted in every start, or in effect in its lowest structure, is missing. Reactions weren't searched for and no barrier was calculated, so a member with no remark on a lower product may be only metastable too. Members can also differ in their cell, as each one's coverage shows, and unlike surfaces in their slab's thickness and in how fully they're ended."], "members": [{"member": "4H-SiC(0001), with one OH on each top Si atom", "note": "1.0 per nm²; no bond to the surface; its class is unchecked against measurements", "r²SCAN+rVV10": -0.24, "rev-vdW-DF2": -0.17, "RPBE-D3": -0.19, "HSE06-D3": -0.2, "ωB97M-V": -0.23}, {"member": "GaN(0001), with OH on three in four of the top Ga atoms and H₂O on the rest", "note": "1.0 per nm²; no bond to the surface; counted from a metastable form of the clean slab; its class is unchecked against measurements", "r²SCAN+rVV10": -0.24, "rev-vdW-DF2": -0.16, "RPBE-D3": -0.17, "HSE06-D3": -0.19, "ωB97M-V": -0.22}, {"member": "hydroxylated wurtzite ZnO(0001), with 5.6 bridging OH per nm²", "note": "0.9 per nm²; no bond to the surface; its class is unchecked against measurements", "r²SCAN+rVV10": -0.35, "rev-vdW-DF2": -0.21, "RPBE-D3": -0.25, "HSE06-D3": -0.28, "ωB97M-V": -0.31}], "agreement": {"margin": 0.05, "all methods": {"on_each_member's_sign": {"agree": 3, "disagree": 0}, "on_each_pair's_order": {"agree": 0, "disagree": 0, "too_close_to_tell": 3}}, "rev-vdW-DF2 against r²SCAN+rVV10": {"on_each_member's_sign": {"agree": 3, "disagree": 0}, "on_each_pair's_order": {"agree": 0, "disagree": 0, "too_close_to_tell": 3}, "mean_difference": 0.0967, "mean_absolute_difference_as_percent_of_the_mean_size": 34.9, "mean_absolute_difference_in_changes_between_members_as_percent_of_their_mean_size": 63.6}, "RPBE-D3 against r²SCAN+rVV10": {"on_each_member's_sign": {"agree": 3, "disagree": 0}, "on_each_pair's_order": {"agree": 2, "disagree": 0, "too_close_to_tell": 1}, "mean_difference": 0.0733, "mean_absolute_difference_as_percent_of_the_mean_size": 26.5, "mean_absolute_difference_in_changes_between_members_as_percent_of_their_mean_size": 45.5}, "HSE06-D3 against r²SCAN+rVV10": {"on_each_member's_sign": {"agree": 3, "disagree": 0}, "on_each_pair's_order": {"agree": 2, "disagree": 0, "too_close_to_tell": 1}, "mean_difference": 0.0533, "mean_absolute_difference_as_percent_of_the_mean_size": 19.3, "mean_absolute_difference_in_changes_between_members_as_percent_of_their_mean_size": 27.3}, "ωB97M-V against r²SCAN+rVV10": {"on_each_member's_sign": {"agree": 3, "disagree": 0}, "on_each_pair's_order": {"agree": 2, "disagree": 0, "too_close_to_tell": 1}, "mean_difference": 0.0233, "mean_absolute_difference_as_percent_of_the_mean_size": 8.4, "mean_absolute_difference_in_changes_between_members_as_percent_of_their_mean_size": 27.3}}}]}